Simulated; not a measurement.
{"material": "P4₂/mnm MgF₂(100) on P4₂/mnm MgTa₂O₆(100)", "family": "junctions of semiconductors and insulators", "design": {"substrate": "MgTa2O6", "film": "MgF2", "fit": 1}, "method": "One abrupt interface between two stoichiometric slabs in vacuum, at 0 K, with the film strained to the substrate. Indices are on the axes of each space group's standard setting. Each crystal was relaxed beforehand in r²SCAN+rVV10 in VASP. The learned potential PET-MAD ranked its faces and endings, and with D3 chose the arrangement, and but for magnetic metals and some other magnets set the film's thinning and inner displacements and each slab's far face, which DFT holds as they are. r²SCAN+rVV10 in our DFT code (PAW, 480 eV, dipole correction) relaxed up to 6 Å on each side of the interface, and the same atoms of each slab alone, for up to three pairs of endings. The values are those of the pair with the highest work of separation less the cost of its two cuts, which is the potential's less what the bare slabs gain in DFT. Band edges are those of the unstrained bulk crystals in HSE06, plus any spin–orbit shift from r²SCAN in VASP, lined up by the atoms' potentials in each slab's middle, and followed to the interface along any field there.", "check_against_measurements": {"summary": "The valence offsets were compared with published measurements on 103 pairs, whatever face was measured, and the conduction offsets on 40, many of them derived from measured gaps. They were 0.91 and 0.93 eV off (root mean square). Half of the valence offsets were within 0.38 eV, but 19 missed by over 1 eV, and the worst by 3.9 eV. Sorted afterwards, those with a face that is said to be made neutral by a partly filled plane, or with a warning of a field, did no better than predicting no change, and those with a gap of over 6 eV were about 1.2 eV off. The work and the dipole are unchecked. About a fifth of the library was added after this comparison: most of its magnets, ordered alloys and semimetals, every crystal of over 24 atoms, and those with Pr, Nd or a noble gas.", "properties": {"valence offset": {"bar": "missed, with a mean error in a change of 0.92 eV, against a bar of 0.35 and 1.76 for predicting no change", "least_change_taken_as_resolved": "0.95 eV"}, "conduction offset": {"bar": "missed, with a mean error in a change of 0.70 eV, against a bar of 0.35 and 1.42 for predicting no change", "least_change_taken_as_resolved": "0.95 eV"}}}, "warnings": ["Nothing tests how far the two crystals would react in time, or whether this interface could be grown. Other faces, endings or oxygen contents can give very different values."], "substrate": {"formula": "MgTa2O6", "space_group": "P4_2/mnm", "lattice_lengths_A": [4.706, 4.706, 9.176], "face": "(100)", "cells_in_the_ending": 1, "outer_planes_before_relaxing": "O₃, MgTa₂ at 1.0 Å, O₃ at 1.9 Å, O₃ at 2.4 Å", "on_the_relaxed_bare_face": "each element's outermost atom lies at a depth of 0.0 Å for O, 1.0 Å for Mg and 1.1 Å for Ta", "hse06_gap_eV": 4.44, "r2scan_rvv10_gap_without_spin_orbit_coupling_eV": 3.41, "spin_orbit_coupling_included": true, "bare_ionisation_energy_eV": 9.03, "bare_electron_affinity_eV": 4.58}, "film": {"formula": "MgF2", "space_group": "P4_2/mnm", "lattice_lengths_A": [4.586, 4.586, 3.027], "face": "(100)", "cells_in_the_ending": 1, "outer_planes_before_relaxing": "F, Mg at 0.9 Å, F at 1.8 Å, F at 2.3 Å", "on_the_relaxed_bare_face": "each element's outermost atom lies at a depth of 0.0 Å for F and 1.0 Å for Mg", "note": "The lattice lengths are the unstrained crystal's, and the bare levels the strained film's.", "hse06_gap_eV": 9.63, "r2scan_rvv10_gap_without_spin_orbit_coupling_eV": 8.14, "spin_orbit_coupling_included": false, "bare_ionisation_energy_eV": 11.64, "bare_electron_affinity_eV": 2.01}, "fit": "3 cells of MgF₂(100) on 1 of MgTa₂O₆(100), with [010] along [010], in 43.2 Å² and 144 atoms; the film is strained by +2.6% and +1.1% in the plane and −2.0% along its normal", "values": {"valence_offset_eV": -2.46, "conduction_offset_eV": 2.73, "work_of_separation_J_per_m2": 2.23, "shortest_distance_across_A": 1.99, "interface_dipole_eV": 0.15, "alignment": "straddling (type I), with the lower conduction edge in MgTa₂O₆ and the higher valence edge in MgTa₂O₆"}, "standard_errors": {}, "definitions": {"valence_offset_eV": "The film's valence edge less the substrate's.", "conduction_offset_eV": "The film's conduction edge less the substrate's.", "work_of_separation_J_per_m2": "The energy to part the interface into two relaxed slabs, with the film still strained.", "shortest_distance_across_A": "The shortest distance between an atom of the substrate and one of the film.", "interface_dipole_eV": "How far joining raises the film's levels against the substrate's, from where a common vacuum level puts them."}, "search": ["the learned potential PET-MAD, with D3's dispersion, relaxed 32 placings, and has a work of separation of 2.25 J/m² for this one", "MgTa₂O₆ ends, before relaxing and in one cell of its face, in O₃, MgTa₂ at 1.0 Å, O₃ at 1.9 Å, O₃ at 2.4 Å", "MgF₂ ends, before relaxing and in one cell of its face, in F, Mg at 0.9 Å, F at 1.8 Å, F at 2.3 Å"], "other_endings": [], "bonding": "shortest distance across 1.99 Å (F–Mg, the film's atom first); contacts within 1.17 times their covalent radii and 0.7 Å of both atoms' shortest: F–Mg 2.3 per nm² at 1.99 Å, Mg–O 6.9 per nm² at 2.00–2.03 Å, F–Ta 4.6 per nm² at 2.13 Å", "structure": {"cell_A": [[4.706, 0.0, 0.0], [0.0, 9.176, 0.0], [0.0, 0.0, 50.4]], "symbols": "O O O Mg Ta Ta O O O O O O Mg Ta Ta O O O O O O Mg Ta Ta O O O O O O Mg Ta Ta O O O O O O Mg Ta Ta O O O O O O Mg Ta Ta O O O O O O Mg Ta Ta O O O O O O Mg Ta Ta O O O F Mg F F Mg F F Mg F F Mg F F Mg F F Mg F F Mg F F Mg F F Mg F F Mg F F Mg F F Mg F F Mg F F Mg F F Mg F F Mg F F Mg F F Mg F F Mg F F Mg F F Mg F F Mg F F Mg F F Mg F", "substrate_atoms": 72, "positions_from_the_learned_potential_A": [[2.82, 6.27, 6.86], [2.83, 2.91, 6.86], [3.13, 9.18, 6.99], [2.35, 4.59, 7.84], [2.46, 1.53, 7.97], [2.46, 7.65, 7.96], [1.21, 9.17, 8.58], [1.24, 2.95, 8.82], [1.24, 6.23, 8.83], [3.69, 7.59, 9.37], [3.69, 1.59, 9.38], [3.74, 4.59, 9.41], [0.04, 9.17, 10.25], [0.01, 6.11, 10.28], [0.01, 3.07, 10.28], [0.9, 4.59, 11.17], [0.94, 1.61, 11.22], [0.94, 7.57, 11.22], [3.28, 6.2, 11.69], [3.28, 2.98, 11.69], [3.24, 0.0, 11.74], [2.35, 4.59, 12.64], [2.35, 1.54, 12.64], [2.35, 7.64, 12.64], [1.46, 0.0, 13.53], [1.4, 2.98, 13.59], [1.4, 6.19, 13.59], [3.76, 7.57, 14.04], [3.76, 1.6, 14.04], [3.81, 4.59, 14.09], [0.0, 0.0, 14.99], [0.0, 6.13, 14.99], [0.0, 3.05, 14.99], [0.9, 4.59, 15.89], [0.95, 1.6, 15.94], [0.95, 7.57, 15.94], [3.3, 6.19, 16.39], [3.3, 2.98, 16.39], [3.25, 0.0, 16.45], [2.35, 4.59, 17.34], [2.35, 1.54, 17.34], [2.35, 7.64, 17.34], [1.46, 0.0, 18.24], [1.4, 2.98, 18.29], [1.4, 6.19, 18.29], [3.76, 7.57, 18.75], [3.76, 1.6, 18.75], [3.81, 4.59, 18.8], [0.0, 0.0, 19.7], [0.0, 6.13, 19.7], [0.0, 3.05, 19.7], [0.9, 4.59, 20.58], [0.95, 1.6, 20.64], [0.95, 7.57, 20.64], [3.3, 6.21, 21.1], [3.3, 2.97, 21.11], [3.26, 0.0, 21.17], [2.39, 4.59, 22.05], [2.35, 1.53, 22.05], [2.35, 7.65, 22.05], [1.41, 0.0, 22.92], [1.36, 3.01, 22.96], [1.36, 6.17, 22.96], [3.66, 7.55, 23.5], [3.66, 1.62, 23.5], [3.74, 4.59, 23.56], [4.66, 9.18, 24.5], [0.06, 6.15, 24.36], [0.06, 3.03, 24.36], [0.84, 4.59, 25.33], [0.81, 1.65, 25.36], [0.81, 7.53, 25.36], [0.56, 1.53, 43.54], [4.69, 3.06, 42.56], [3.61, 1.53, 41.71], [1.33, 3.06, 41.16], [2.27, 1.53, 40.27], [3.2, 3.06, 39.38], [0.84, 1.53, 38.9], [4.62, 3.06, 38.01], [3.7, 1.53, 37.12], [1.35, 3.06, 36.65], [2.27, 1.53, 35.76], [3.19, 3.06, 34.87], [0.84, 1.53, 34.4], [4.62, 3.06, 33.51], [3.7, 1.53, 32.62], [1.35, 3.06, 32.15], [2.27, 1.53, 31.26], [3.18, 3.06, 30.36], [0.82, 1.52, 29.93], [4.63, 3.05, 29.0], [3.73, 1.54, 28.08], [1.42, 3.06, 27.7], [2.25, 1.51, 26.74], [3.22, 3.08, 25.83], [0.56, 4.58, 43.54], [4.69, 6.11, 42.56], [3.61, 4.59, 41.71], [1.33, 6.11, 41.16], [2.27, 4.59, 40.27], [3.2, 6.12, 39.38], [0.84, 4.59, 38.9], [4.62, 6.12, 38.01], [3.7, 4.58, 37.12], [1.35, 6.11, 36.65], [2.27, 4.59, 35.76], [3.19, 6.12, 34.87], [0.84, 4.59, 34.4], [4.62, 6.12, 33.51], [3.7, 4.58, 32.62], [1.35, 6.11, 32.15], [2.27, 4.59, 31.26], [3.18, 6.11, 30.36], [0.82, 4.59, 29.93], [4.63, 6.12, 29.0], [3.75, 4.59, 28.08], [1.42, 6.11, 27.71], [2.26, 4.59, 26.78], [3.22, 6.09, 25.83], [0.56, 7.64, 43.54], [4.69, 9.17, 42.56], [3.61, 7.65, 41.71], [1.33, 9.17, 41.16], [2.27, 7.64, 40.27], [3.2, 9.17, 39.38], [0.84, 7.64, 38.9], [4.62, 9.17, 38.01], [3.7, 7.64, 37.12], [1.35, 9.17, 36.65], [2.27, 7.65, 35.76], [3.19, 0.0, 34.87], [0.84, 7.65, 34.4], [4.62, 9.17, 33.51], [3.7, 7.64, 32.62], [1.35, 9.17, 32.15], [2.27, 7.65, 31.26], [3.18, 9.17, 30.36], [0.82, 7.65, 29.93], [4.62, 9.17, 29.0], [3.73, 7.64, 28.08], [1.38, 9.17, 27.69], [2.25, 7.66, 26.74], [3.17, 0.0, 25.82]], "relaxed_positions_A": [[2.82, 6.27, 6.86], [2.83, 2.91, 6.86], [3.13, 9.18, 6.99], [2.35, 4.59, 7.84], [2.46, 1.53, 7.97], [2.46, 7.65, 7.96], [1.21, 9.17, 8.58], [1.24, 2.95, 8.82], [1.24, 6.23, 8.83], [3.69, 7.59, 9.37], [3.69, 1.59, 9.38], [3.74, 4.59, 9.41], [0.04, 9.17, 10.25], [0.01, 6.11, 10.28], [0.01, 3.07, 10.28], [0.9, 4.59, 11.17], [0.94, 1.61, 11.22], [0.94, 7.57, 11.22], [3.28, 6.2, 11.69], [3.28, 2.98, 11.69], [3.24, 0.0, 11.74], [2.35, 4.59, 12.64], [2.35, 1.54, 12.64], [2.35, 7.64, 12.64], [1.46, 0.0, 13.53], [1.4, 2.98, 13.59], [1.4, 6.19, 13.59], [3.76, 7.57, 14.04], [3.76, 1.6, 14.04], [3.81, 4.59, 14.09], [0.0, 0.0, 14.99], [0.0, 6.13, 14.99], [0.0, 3.05, 14.99], [0.9, 4.59, 15.89], [0.95, 1.6, 15.94], [0.95, 7.57, 15.94], [3.3, 6.19, 16.39], [3.3, 2.98, 16.39], [3.25, 0.0, 16.45], [2.35, 4.59, 17.34], [2.35, 1.54, 17.34], [2.35, 7.64, 17.34], [1.46, 0.0, 18.24], [1.4, 2.98, 18.29], [1.4, 6.19, 18.29], [3.76, 7.57, 18.75], [3.76, 1.6, 18.75], [3.81, 4.59, 18.8], [0.0, 0.0, 19.7], [0.0, 6.13, 19.7], [0.0, 3.05, 19.7], [0.9, 4.59, 20.59], [0.95, 1.61, 20.64], [0.95, 7.57, 20.64], [3.3, 6.21, 21.1], [3.3, 2.97, 21.1], [3.26, -0.0, 21.17], [2.39, 4.59, 22.05], [2.35, 1.53, 22.06], [2.35, 7.65, 22.06], [1.41, -0.0, 22.93], [1.36, 3.01, 22.96], [1.36, 6.17, 22.96], [3.66, 7.55, 23.51], [3.66, 1.62, 23.51], [3.74, 4.59, 23.57], [4.66, 9.18, 24.51], [0.06, 6.15, 24.37], [0.06, 3.03, 24.37], [0.85, 4.59, 25.33], [0.82, 1.65, 25.37], [0.82, 7.52, 25.37], [0.56, 1.53, 43.56], [4.69, 3.06, 42.58], [3.61, 1.53, 41.73], [1.33, 3.06, 41.18], [2.27, 1.53, 40.29], [3.2, 3.06, 39.4], [0.84, 1.53, 38.92], [4.62, 3.06, 38.03], [3.7, 1.53, 37.14], [1.35, 3.06, 36.67], [2.27, 1.53, 35.78], [3.2, 3.06, 34.89], [0.84, 1.53, 34.42], [4.62, 3.06, 33.53], [3.7, 1.53, 32.65], [1.35, 3.06, 32.17], [2.27, 1.53, 31.29], [3.18, 3.06, 30.37], [0.82, 1.53, 29.94], [4.63, 3.05, 29.03], [3.73, 1.54, 28.1], [1.42, 3.06, 27.72], [2.26, 1.51, 26.75], [3.23, 3.08, 25.84], [0.56, 4.59, 43.56], [4.69, 6.12, 42.58], [3.61, 4.59, 41.73], [1.33, 6.12, 41.18], [2.27, 4.59, 40.29], [3.2, 6.12, 39.4], [0.84, 4.59, 38.92], [4.62, 6.12, 38.03], [3.7, 4.59, 37.14], [1.35, 6.11, 36.67], [2.27, 4.59, 35.78], [3.2, 6.12, 34.89], [0.84, 4.59, 34.42], [4.62, 6.12, 33.53], [3.7, 4.59, 32.65], [1.35, 6.11, 32.17], [2.27, 4.59, 31.29], [3.18, 6.12, 30.37], [0.82, 4.59, 29.94], [4.63, 6.12, 29.03], [3.76, 4.59, 28.09], [1.42, 6.11, 27.72], [2.26, 4.59, 26.8], [3.23, 6.09, 25.84], [0.56, 7.64, 43.56], [4.69, 9.17, 42.58], [3.61, 7.65, 41.73], [1.33, 9.17, 41.18], [2.27, 7.64, 40.29], [3.2, 9.17, 39.4], [0.84, 7.65, 38.92], [4.62, 9.18, 38.03], [3.7, 7.64, 37.14], [1.35, 9.17, 36.67], [2.27, 7.65, 35.78], [3.2, 0.0, 34.89], [0.84, 7.65, 34.42], [4.62, 9.18, 33.53], [3.7, 7.64, 32.65], [1.35, 9.17, 32.17], [2.27, 7.65, 31.29], [3.18, 9.18, 30.37], [0.82, 7.65, 29.94], [4.62, 9.18, 29.02], [3.73, 7.64, 28.1], [1.38, 9.18, 27.7], [2.26, 7.66, 26.75], [3.18, -0.0, 25.84]], "largest_force_eV_per_A": 0.038}, "run_times": ["structure search with the learned potential PET-MAD and D3 (144 atoms): 297 s on 16 vCPUs (AMD EPYC).", "r²SCAN+rVV10 potentials and edges of a bulk crystal in our DFT code, 2 runs (6 to 18 atoms): 3 to 7 s each on 16 vCPUs (AMD EPYC).", "HSE06 band edges of a bulk crystal in our DFT code, 2 runs (6 to 18 atoms): 5 to 15 s each on 16 vCPUs (Intel Xeon).", "r²SCAN+rVV10 relaxation of a slab in our DFT code, 3 runs (72 to 144 atoms): 35 to 180 s each on 16 vCPUs (AMD EPYC).", "r²SCAN+rVV10 single point of a slab in our DFT code, 3 runs (72 to 144 atoms): 21 to 91 s each on 16 vCPUs (AMD EPYC)."]}